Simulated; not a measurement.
{"property": "local vibrational modes of a defect", "host": "β-Ga₂O₃", "formula": "Ga2O3", "defect": "Li on a site of Ga", "symbol": "Li_Ga", "charge": "-2", "space_group_of_the_host": "C2/m", "series": ["Local modes of an atom on a site of Ga in β-Ga₂O₃", "Local modes of Li_Ga in β-Ga₂O₃, by charge", "Local modes of Li_Ga(-2) across hosts"], "method": "Every value is calculated by DFT, and not measured, in the plane-wave PAW program VASP 6.6.1, and is in the meta-GGA r²SCAN unless it's under another method's name. The cell has 80 sites, on the lattice of r²SCAN in our DFT code, with one mean-value k-point, a cutoff of 500 eV and the PAW files Ga_d_GW, Li_sv_GW and O_GW_new. Its charge has a uniform background, and its forces no correction for that. Each run began with a rough one in PBEsol, from neutral atoms, whose mismatch in charge can set off a BRMIX warning there. The form and spin that it starts from were the lowest at this charge in HSE06, in a search of many sites, shapes and spins in our DFT code, on an earlier build, in which this charge is stable for some Fermi levels. That leaves out states whose carrier spreads into the host's bands. Such a search misses a lower form in about 4% of cases. r²SCAN relaxed that start, and moved the light atom (Li#1) by ±0.02 Å along three axes. The other force constants began as the perfect supercell's in r²SCAN, with guessed springs for new bonds. Those that a local mode needs were then calculated, by further moves along it, until at least 95% of it lay along calculated moves. That analysis is by our own code. To compare methods, the screened hybrid HSE06 and the GGAs PBEsol and RPBE were each set to relax the defect in that cell, and to move one light atom there along its stiffest axis. All keep that one lattice. Each method's own would change its values. There is no dispersion term, spin–orbit coupling, temperature or zero-point expansion of the lattice.", "lab_check": "For modes of heavier atoms, r²SCAN passed a check against 45 measured lines in semiconductors, with none in an oxide. It found no mode for one. Its harmonic values of the rest were 2.0% off on average and 9% at worst, and its changes between defects in one host were 8% off, with the right sign in 269 of the 270 that were over 3%. HSE06 was about 2% off, and PBEsol and RPBE 3 to 4% too low. Over both H and heavier atoms, 45 isotope shifts were 4.6% off. Most of the measured lines were read in abstracts, reviews and tables, and no mode in a gap of the host's bands was among them.", "known_error": "In 95 defects in oxides, nitrides and other crystals with wide gaps, a cell of about twice this size changed local modes by 0.5% on average and 2.6% at most, but for one that relaxed otherwise. A 2×2×2 k-mesh changed those of about 120 defects by 0.2% on average and 3% at most. Harder PAW files at 950 eV changed 115 defects' modes by 0.5% on average and 7% at most. Moving every atom changed three defects' by at most 0.2%. A mode near a band's edge can count as local in one cell and not in another, and one can be missed if it's weakly localised, above all in a gap, or if it lies mostly on a displaced neighbour. Under 1,000 cm⁻¹ HSE06's values, which come from its forces, are now and then rough. ", "definitions": "A local mode here lies outside the perfect crystal's phonon bands (over 1% above their top, or in a gap and 2.5% clear of them), and has at least 30% of its kinetic energy on the light atoms and their neighbours. The defect's other atoms may have modes of their own, which are given apart, and only where they were calculated and lie over 2% above the bands. The point group is that of the atoms within about 3 Å of the defect, to 0.05 Å. Modes that it makes degenerate are given as one, at their mean, since the cell's shape and its k-points can split them, and can lower the point group too. Wavenumbers are harmonic unless they're called anharmonic, and are for each element's commonest isotope. Whether a mode shows in infrared absorption or Raman scattering isn't calculated. A light atom's force constants and own wavenumbers are with every other atom held, along its three principal axes, and aren't lines of a spectrum. Its quartiles are those of the wavenumbers among which its kinetic energy along that axis is shared once all atoms move. Inside the host's bands these are rough, since they rest mostly on the perfect crystal's force constants, and are no sharp lines. A small v is a vacancy.", "structure_in_r²SCAN": {"shape": "One Li lies on a 6-fold site of Ga, with 6 O at 1.96 to 2.25 Å.", "point_group": "Cs", "atoms_Å": {"Li#1": "0.000 0.000 0.000", "O#2": "-1.940 -0.005 -0.311", "O#3": "0.479 -1.607 -1.140", "O#4": "0.480 1.605 -1.146", "O#5": "1.926 -0.003 0.850", "O#6": "-0.181 1.641 1.500", "O#7": "-0.183 -1.651 1.510"}, "largest_force_left_eV/Å": 0.01}, "electrons_in_r²SCAN": {"net_spin_μB": 0, "least_gap_within_one_spin_at_the_k_point_eV": 3.72, "energies_of_other_net_spins_above_it_unrelaxed_eV": {"2 μB": 3.84}}, "top_of_the_host's_phonon_bands_in_r²SCAN": "809 cm⁻¹, from the force constants of a perfect cell of 170 sites. Those lack the long-range field of the longest longitudinal optical waves, which may lie higher, or in a gap. Without that field a gap among the optical bands can also close, and a mode in it then isn't listed.", "local_modes": "In r²SCAN none was found about Li#1, whose motion is shared among the host's own modes, or only weakly localised.", "light_atoms_in_r²SCAN": [{"atom": "Li#1", "neighbours_Å": {"O#2": 1.964, "O#3": 2.028, "O#4": 2.03, "O#5": 2.105, "O#6": 2.231, "O#7": 2.245}, "principal_axes": [{"axis": "0.96 -0.02 0.29", "force_constant_eV/Å²": 4.8, "own_wavenumber_cm⁻¹": 432, "quartiles_cm⁻¹": [420, 440, 450]}, {"axis": "0.01 1.00 0.05", "force_constant_eV/Å²": 4.14, "own_wavenumber_cm⁻¹": 401, "quartiles_cm⁻¹": [380, 420, 430]}, {"axis": "-0.29 -0.05 0.96", "force_constant_eV/Å²": 2.87, "own_wavenumber_cm⁻¹": 334, "quartiles_cm⁻¹": [290, 330, 360]}]}], "own_wavenumber_of_Li#1_along_its_stiffest_axis": {"by_method_cm⁻¹": {"r²SCAN": 432, "HSE06": 395, "PBEsol": 414, "RPBE": 450}, "methods'_range_as_%_of_their_mean": 12.9}, "bonds_by_method_Å": {"mean from Li#1 to O#2, O#3 and O#4": {"r²SCAN": 2.007, "HSE06": 2.006, "PBEsol": 2.007, "RPBE": 2.0}}, "host_crystal": {"primitive_cell_Å": ["0.0000 3.0398 0.0000", "-1.3888 0.0000 5.6410", "6.1283 -1.5199 0.0022"], "supercell_matrices": {"80 sites": [[-1, 1, -1], [2, 0, -1], [-3, -1, -1]]}}, "run_times": ["r²SCAN relaxation, force constants and local modes, in VASP, in the small cell (80 atoms): 850 s on 16 vCPUs (AMD EPYC).", "HSE06 relaxation and displacements, in VASP, in the small cell (80 atoms): 3,157 s on 32 vCPUs (AMD EPYC).", "PBEsol relaxation and displacements, in VASP, in the small cell (80 atoms): 272 s on 16 vCPUs (AMD EPYC).", "RPBE relaxation and displacements, in VASP, in the small cell (80 atoms): 887 s on 16 vCPUs (AMD EPYC).", "r²SCAN single point at another spin, in VASP, in the small cell (80 atoms): 181 s on 16 vCPUs (AMD EPYC)."]}